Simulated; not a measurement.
{"subject": "Diffusion of H as an interstitial, at charge +1, along the Σ13 (510)[001] symmetric tilt boundary of Si (diamond)", "series": ["Interstitials diffusing along the Σ13 (510)[001] symmetric tilt boundary of Si (diamond), in which the moving element or its charge changes", "Diffusion of H as an interstitial, at charge +1, along grain boundaries of Si (diamond), in which the boundary changes"], "method": "Plane-wave PAW r²SCAN, at a cutoff of 510 eV, with no spin–orbit coupling, zero-point energy, tunnelling or entropy. The periodic cell has 232 sites and one defect, 10.9 Å from its images. Its size is fixed, as are the atoms at its second boundary, 15.7 Å away. The perfect crystal's cell has 216 sites, and meshes that are about as dense. A learned potential proposed the defect's forms and the hops between them, some of several atoms at once, within about 4.5 Å of the boundary. An optimiser of ours then relaxed on r²SCAN's forces the forms that might be lowest, and the forms and saddles of the lowest routes, aiming at 0.03 eV/Å, on 4 k-points and with a Gaussian smearing of 0.01 eV. Those runs had no spin. Hops in which atoms pass from site to site in a ring round the cell were left out. Each relaxed hop was traced from end to end, in steps that move no atom by more than about 0.7 Å, so a short one may have no points but its ends and its top. No frequencies were calculated. Each energy is a single point on 4 k-points, with a search for lower electronic states, extrapolated from a smearing of 0.01 eV. In the hybrids that search is the program's lighter one. The other methods are such single points on r²SCAN's deciding structures, on 4 k-points, scaled to their own volume of Si: HSE06 (480 eV, lengths × 0.999), DD-PBE0 (480 eV, lengths × 1.0024) and PBEsol (480 eV, lengths × 0.9978). Lengths, charges and moments are r²SCAN's. DD-PBE0 is a dielectric-dependent hybrid, whose share of exact exchange, 0.085, is one over r²SCAN's electronic permittivity of the host. The cell's charge is fixed, on a uniform background, with no correction for its images. Levels are means over the k-points, counted from the perfect crystal's valence edge. One with little share near the defect is the host's. The cell's charge bends the bands, and so shifts them by tenths of an eV or more. A route is a chain of hops that carries H on without end, at least partly along the named direction, and its migration barrier is its highest point over that defect's lowest form. Each migration barrier counts from the lowest state in its own cell, so where the boundary binds the mover it can have a higher one than the crystal and still carry more.", "known_errors": "In random cases with a gap, a second search, twice as hard and on another potential, changed the easiest direction's value by 0.14 eV on average (10% of the mean value), and by over 0.1 eV in 2 of 12, and the other direction's by 0.05 eV on average (3% of the mean value), and by over 0.1 eV in 1 of 10. In tests, mostly of metals' grain boundaries, a new search in a cell of about twice the area changed the easiest direction's value by 0.15 eV on average (8% of the mean value), and by over 0.1 eV in 7 of 12, and the other direction's by 0.13 eV on average (6% of the mean value), and by over 0.1 eV in 3 of 11. One ordered boundary or interface at 0 K isn't a real one, which is more disordered and has many routes.", "lab_check": "Too few measurements could be compared to pass or fail our migration barriers in semiconductors. The mean error of r²SCAN was 1.39 eV for 5 activation energies of guests in polycrystalline Si, two of them of one guest (51% of their size, with 4 of ours too low). A dopant's measured one includes the cost of forming the defect that carries it, which a migration barrier doesn't. Counted instead from the dopant on its site, as we did only afterwards, As's two values are 30 and 33% too low.", "clean_boundary": {"method": "r²SCAN", "crystal": "diamond", "sigma": 13, "disorientation_deg": 22.62, "energy_J_m2": 0.705, "excess_volume_A": 0.25, "work_of_separation_J_m2": 2.79, "roomiest_hole_radius_A": 2.68, "roomiest_hole_radius_in_the_bulk_A": 2.36, "repeat_in_coincidence_cells": 1, "found_by": "A search of 2,244 trials on interatomic potentials, ranked by the learned PET-MAD, varied the grains' slide, the boundary's number of atoms and its repeat, at the crystal's composition. r²SCAN relaxed the lowest candidates, and this is the lowest of those that ended soundly, or the simplest that ties with it. Another form lies within 3% of its energy.", "parted_faces": "That work of separation is to the faces that its cut leaves. "}, "gap_of_the_perfect_crystal_eV": {"r²SCAN": 0.77, "HSE06": 1.14, "DD-PBE0": 0.99, "PBEsol": 0.47}, "in_the_perfect_crystal": [{"defect": "H as an interstitial", "searched": {"PET-MAD": {"starts": 51, "forms": 2, "paths": 15}, "r²SCAN": {"forms": 1, "paths": 1, "further_tops_looked_at": 2}}, "forms": [{"form": "A", "H": {"neighbours_A": {"Si": [1.58, 1.59]}, "next_atom_beyond_those_A": 3.04, "Voronoi_volume_A3": 18.4, "Bader_charge_e": -0.77}, "levels": {"r²SCAN": {"highest_filled": {"eV": -0.17, "share_near_the_defect": 0.02}, "lowest_empty": {"eV": 0.74, "share_near_the_defect": 0.39}}, "HSE06": {"highest_filled": {"eV": -0.17, "share_near_the_defect": 0.02}, "lowest_empty": {"eV": 1.13, "share_near_the_defect": 0.36}}}, "over_the_lowest_form_eV": {"r²SCAN": 0.0}}], "main_hops": [{"hop": 1, "between_forms": ["A", "A"], "atoms_that_move_A": [["H", 1.96]], "H_at_the_top": {"neighbours_A": {"Si": [1.57, 1.99, 1.99]}, "next_atom_beyond_those_A": 3.03, "Voronoi_volume_A3": 14.7, "Bader_charge_e": -0.7}, "levels": {"r²SCAN": {"highest_filled": {"eV": -0.17, "share_near_the_defect": 0.04}, "lowest_empty": {"eV": 0.72, "share_near_the_defect": 0.47}}, "HSE06": {"highest_filled": {"eV": -0.17, "share_near_the_defect": 0.04}, "lowest_empty": {"eV": 1.1, "share_near_the_defect": 0.45}}}, "top_over_its_two_ends_eV": {"r²SCAN": [0.48, 0.48]}, "top_over_the_lowest_form_eV": {"r²SCAN": 0.48}}], "lowest_route_in_any_direction": {"hops_in_a_repeat": 2, "repeat_A": 3.85, "highest_hop": 1, "migration_barrier_eV": {"r²SCAN": 0.48, "HSE06": 0.5, "DD-PBE0": 0.46, "PBEsol": 0.31}}}], "at_the_boundary": [{"defect": "H as an interstitial", "searched": {"PET-MAD": {"starts": 170, "forms": 60, "paths": 316}, "r²SCAN": {"forms": 28, "paths": 17, "further_tops_looked_at": 73}}, "forms": [{"form": "A", "H": {"height_A": 0.85, "neighbours_A": {"Si": [1.66, 1.69]}, "next_atom_beyond_those_A": 2.97, "Voronoi_volume_A3": 19.1}, "levels": {"r²SCAN": {"highest_filled": {"eV": -0.4, "share_near_the_defect": 0.01}, "lowest_empty": {"eV": 0.55, "share_near_the_defect": 0.43}}, "HSE06": {"highest_filled": {"eV": -0.4, "share_near_the_defect": 0.01}, "lowest_empty": {"eV": 0.92, "share_near_the_defect": 0.43}}}, "over_the_lowest_form_eV": {"r²SCAN": 0.0}}, {"form": "B", "H": {"height_A": 0.34, "neighbours_A": {"Si": [1.66, 1.69]}, "next_atom_beyond_those_A": 3.0, "Voronoi_volume_A3": 19.6}, "levels": {"r²SCAN": {"highest_filled": {"eV": -0.4, "share_near_the_defect": 0.01}, "lowest_empty": {"eV": 0.44, "share_near_the_defect": 0.51}}, "HSE06": {"highest_filled": {"eV": -0.4, "share_near_the_defect": 0.01}, "lowest_empty": {"eV": 0.81, "share_near_the_defect": 0.51}}}, "over_the_lowest_form_eV": {"r²SCAN": 0.05}}, {"form": "C", "H": {"height_A": 2.06, "neighbours_A": {"Si": [1.65, 1.66]}, "next_atom_beyond_those_A": 3.02, "Voronoi_volume_A3": 18.9}, "levels": {"r²SCAN": {"highest_filled": {"eV": -0.38, "share_near_the_defect": 0.01}, "lowest_empty": {"eV": 0.65, "share_near_the_defect": 0.47}}}, "over_the_lowest_form_eV": {"r²SCAN": 0.07}}, {"form": "D", "H": {"height_A": 1.65, "neighbours_A": {"Si": [1.62, 1.69]}, "next_atom_beyond_those_A": 2.91, "Voronoi_volume_A3": 19.5}, "levels": {"r²SCAN": {"highest_filled": {"eV": -0.38, "share_near_the_defect": 0.0}, "lowest_empty": {"eV": 0.59, "share_near_the_defect": 0.43}}}, "over_the_lowest_form_eV": {"r²SCAN": 0.21}}, {"form": "E", "H": {"height_A": 1.61, "neighbours_A": {"Si": [1.61, 1.67]}, "next_atom_beyond_those_A": 2.87, "Voronoi_volume_A3": 17.4}, "levels": {"r²SCAN": {"highest_filled": {"eV": -0.39, "share_near_the_defect": 0.01}, "lowest_empty": {"eV": 0.58, "share_near_the_defect": 0.43}}}, "over_the_lowest_form_eV": {"r²SCAN": 0.21}}, {"form": "F", "H": {"height_A": 2.26, "neighbours_A": {"Si": [1.58, 1.65]}, "next_atom_beyond_those_A": 2.68, "Voronoi_volume_A3": 14.4}, "levels": {"r²SCAN": {"highest_filled": {"eV": -0.39, "share_near_the_defect": 0.0}, "lowest_empty": {"eV": 0.79, "share_near_the_defect": 0.2}}}, "over_the_lowest_form_eV": {"r²SCAN": 0.36}}, {"form": "G", "H": {"height_A": 2.54, "neighbours_A": {"Si": [1.61, 1.61]}, "next_atom_beyond_those_A": 2.82, "Voronoi_volume_A3": 17.3}, "levels": {"r²SCAN": {"highest_filled": {"eV": -0.38, "share_near_the_defect": 0.0}, "lowest_empty": {"eV": 0.72, "share_near_the_defect": 0.3}}}, "over_the_lowest_form_eV": {"r²SCAN": 0.43}}, {"form": "H", "H": {"height_A": 0.29, "neighbours_A": {"Si": [1.58, 1.65]}, "next_atom_beyond_those_A": 2.44, "Voronoi_volume_A3": 16.8}, "levels": {"r²SCAN": {"highest_filled": {"eV": -0.4, "share_near_the_defect": 0.01}, "lowest_empty": {"eV": 0.71, "share_near_the_defect": 0.32}}}, "over_the_lowest_form_eV": {"r²SCAN": 0.45}}, {"form": "I", "H": {"height_A": 3.48, "neighbours_A": {"Si": [1.59, 1.6]}, "next_atom_beyond_those_A": 2.61, "Voronoi_volume_A3": 15.7, "Bader_charge_e": -0.79}, "levels": {"r²SCAN": {"highest_filled": {"eV": -0.38, "share_near_the_defect": 0.0}, "lowest_empty": {"eV": 0.84, "share_near_the_defect": 0.12}}}, "over_the_lowest_form_eV": {"r²SCAN": 0.48}}, {"form": "J", "H": {"height_A": 1.49, "neighbours_A": {"Si": [1.6, 1.62]}, "next_atom_beyond_those_A": 2.63, "Voronoi_volume_A3": 17.8}, "levels": {"r²SCAN": {"highest_filled": {"eV": -0.4, "share_near_the_defect": 0.01}, "lowest_empty": {"eV": 0.79, "share_near_the_defect": 0.24}}}, "over_the_lowest_form_eV": {"r²SCAN": 0.51}}, {"form": "K", "H": {"height_A": 0.72, "neighbours_A": {"Si": [1.59, 1.61]}, "next_atom_beyond_those_A": 2.87, "Voronoi_volume_A3": 17.9}, "levels": {"r²SCAN": {"highest_filled": {"eV": -0.41, "share_near_the_defect": 0.01}, "lowest_empty": {"eV": 0.81, "share_near_the_defect": 0.2}}}, "over_the_lowest_form_eV": {"r²SCAN": 0.63}}], "main_hops": [{"hop": 1, "between_forms": ["F", "I"], "atoms_that_move_A": [["H", 2.2]], "H_at_the_top": {"height_A": 2.66, "neighbours_A": {"Si": [1.59, 1.76, 2.07]}, "next_atom_beyond_those_A": 2.53, "Voronoi_volume_A3": 12.9}, "levels": {"r²SCAN": {"highest_filled": {"eV": -0.38, "share_near_the_defect": 0.01}, "lowest_empty": {"eV": 0.78, "share_near_the_defect": 0.35}}}, "top_over_its_two_ends_eV": {"r²SCAN": [0.46, 0.34]}, "top_over_the_lowest_form_eV": {"r²SCAN": 0.82}}, {"hop": 2, "between_forms": ["H", "J"], "atoms_that_move_A": [["H", 2.2]], "H_at_the_top": {"height_A": 0.96, "neighbours_A": {"Si": [1.62, 1.65]}, "next_atom_beyond_those_A": 2.2, "Voronoi_volume_A3": 16.3}, "levels": {"r²SCAN": {"highest_filled": {"eV": -0.4, "share_near_the_defect": 0.02}, "lowest_empty": {"eV": 0.82, "share_near_the_defect": 0.26}}}, "top_over_its_two_ends_eV": {"r²SCAN": [0.41, 0.35]}, "top_over_the_lowest_form_eV": {"r²SCAN": 0.86}}, {"hop": 3, "between_forms": ["G", "K"], "atoms_that_move_A": [["H", 2.39]], "H_at_the_top": {"height_A": 1.25, "neighbours_A": {"Si": [1.61, 1.85, 1.96]}, "next_atom_beyond_those_A": 2.76, "Voronoi_volume_A3": 15.7}, "levels": {"r²SCAN": {"highest_filled": {"eV": -0.39, "share_near_the_defect": 0.01}, "lowest_empty": {"eV": 0.82, "share_near_the_defect": 0.27}}}, "top_over_its_two_ends_eV": {"r²SCAN": [0.43, 0.23]}, "top_over_the_lowest_form_eV": {"r²SCAN": 0.86}}, {"hop": 4, "between_forms": ["F", "H"], "atoms_that_move_A": [["H", 2.58]], "H_at_the_top": {"height_A": 1.13, "neighbours_A": {"Si": [1.59, 1.81, 1.86]}, "next_atom_beyond_those_A": 2.71, "Voronoi_volume_A3": 13.2}, "levels": {"r²SCAN": {"highest_filled": {"eV": -0.39, "share_near_the_defect": 0.01}, "lowest_empty": {"eV": 0.78, "share_near_the_defect": 0.32}}}, "top_over_its_two_ends_eV": {"r²SCAN": [0.51, 0.42]}, "top_over_the_lowest_form_eV": {"r²SCAN": 0.87}}, {"hop": 5, "between_forms": ["I", "E"], "atoms_that_move_A": [["H", 2.05]], "H_at_the_top": {"height_A": 2.29, "neighbours_A": {"Si": [1.58, 1.89, 2.09]}, "next_atom_beyond_those_A": 2.71, "Voronoi_volume_A3": 14.0}, "levels": {"r²SCAN": {"highest_filled": {"eV": -0.38, "share_near_the_defect": 0.01}, "lowest_empty": {"eV": 0.73, "share_near_the_defect": 0.43}}, "HSE06": {"highest_filled": {"eV": -0.38, "share_near_the_defect": 0.01}, "lowest_empty": {"eV": 1.1, "share_near_the_defect": 0.42}}}, "top_over_its_two_ends_eV": {"r²SCAN": [0.41, 0.67]}, "top_over_the_lowest_form_eV": {"r²SCAN": 0.89}}, {"hop": 6, "between_forms": ["B", "H"], "atoms_that_move_A": [["H", 2.43]], "H_at_the_top": {"height_A": 0.91, "neighbours_A": {"Si": [1.58, 1.85, 2.2]}, "next_atom_beyond_those_A": 2.67, "Voronoi_volume_A3": 14.7}, "levels": {"r²SCAN": {"highest_filled": {"eV": -0.4, "share_near_the_defect": 0.01}, "lowest_empty": {"eV": 0.51, "share_near_the_defect": 0.53}}, "HSE06": {"highest_filled": {"eV": -0.4, "share_near_the_defect": 0.01}, "lowest_empty": {"eV": 0.86, "share_near_the_defect": 0.54}}}, "top_over_its_two_ends_eV": {"r²SCAN": [0.86, 0.45]}, "top_over_the_lowest_form_eV": {"r²SCAN": 0.9}}, {"hop": 7, "between_forms": ["D", "E"], "atoms_that_move_A": [["H", 2.23]], "H_at_the_top": {"height_A": 2.46, "neighbours_A": {"Si": [1.63, 1.89, 1.92]}, "next_atom_beyond_those_A": 2.95, "Voronoi_volume_A3": 15.5}, "levels": {"r²SCAN": {"highest_filled": {"eV": -0.39, "share_near_the_defect": 0.01}, "lowest_empty": {"eV": 0.69, "share_near_the_defect": 0.41}}, "HSE06": {"highest_filled": {"eV": -0.39, "share_near_the_defect": 0.01}, "lowest_empty": {"eV": 1.05, "share_near_the_defect": 0.41}}}, "top_over_its_two_ends_eV": {"r²SCAN": [0.71, 0.7]}, "top_over_the_lowest_form_eV": {"r²SCAN": 0.92}}], "lowest_route_along_[001]": {"hops_in_a_repeat": 5, "repeat_A": {"[001]": 5.44, "[1-50]": 0.0}, "highest_hop": 6, "migration_barrier_eV": {"r²SCAN": 0.9, "HSE06": 0.91, "DD-PBE0": 0.85, "PBEsol": 0.69}}, "lowest_route_along_[1-50]": {"hops_in_a_repeat": 28, "repeat_A": {"[001]": 0.0, "[1-50]": 13.88}, "highest_hop": 7, "migration_barrier_eV": {"r²SCAN": 0.92, "HSE06": 0.92, "DD-PBE0": 0.86, "PBEsol": 0.71}}}], "result": {"in the perfect crystal": {"migration_barrier_eV": {"r²SCAN": 0.48, "HSE06": 0.5, "DD-PBE0": 0.46, "PBEsol": 0.31}}, "along [001]": {"migration_barrier_eV": {"r²SCAN": 0.9, "HSE06": 0.91, "DD-PBE0": 0.85, "PBEsol": 0.69}}, "along [1-50]": {"migration_barrier_eV": {"r²SCAN": 0.92, "HSE06": 0.92, "DD-PBE0": 0.86, "PBEsol": 0.71}}, "easiest_direction_less_the_perfect_crystal_eV": {"r²SCAN": 0.42, "HSE06": 0.41, "DD-PBE0": 0.39, "PBEsol": 0.38}, "agreement": "The methods agree on the sign. In r²SCAN, HSE06, DD-PBE0 and PBEsol the migration barrier is higher along the boundary. They span 0.04 eV, or 10% of the largest. A charged cell gives no segregation energy, so this doesn't say whether the boundary carries more or less than the crystal. A barrier can be higher only because the defect is bound.", "log10_rates": {"about": "The common logarithm of (kT/h) exp(−E/kT), per second, with that migration barrier as E. The prefactor is assumed, and entropies and correlation are left out, so it may be off by a few powers of ten. It's for a defect that is already there.", "at_400_C": {"easiest direction": {"r²SCAN": 6.4, "HSE06": 6.3, "DD-PBE0": 6.8, "PBEsol": 8.0, "spread": 1.7}, "perfect crystal": {"r²SCAN": 9.6, "HSE06": 9.4, "DD-PBE0": 9.7, "PBEsol": 10.8, "spread": 1.4}}, "at_1000_C": {"easiest direction": {"r²SCAN": 9.9, "HSE06": 9.8, "DD-PBE0": 10.1, "PBEsol": 10.7, "spread": 0.9}, "perfect crystal": {"r²SCAN": 11.5, "HSE06": 11.4, "DD-PBE0": 11.6, "PBEsol": 12.2, "spread": 0.8}}}}, "structures": {"of": "H as an interstitial, at the boundary, relaxed in r²SCAN", "cell_A": [[10.8885, 0.0, 0.0], [5.4442, 13.8801, 0.0], [0.0, 0.0, 31.4618]], "boundary_at_z_A": 15.73, "symbols": "Si Si Si Si Si Si Si Si Si Si Si Si Si Si Si Si Si Si Si Si Si Si Si Si Si Si Si Si Si Si Si Si Si Si Si Si Si Si Si Si Si Si Si Si Si Si Si Si Si Si Si Si Si Si Si Si Si Si Si Si Si Si Si Si Si Si Si Si Si Si Si Si Si Si Si Si Si Si Si Si Si Si Si Si Si Si Si Si Si Si Si Si Si Si Si Si Si Si Si Si Si Si Si Si Si Si Si Si Si Si Si Si Si Si Si Si Si Si Si Si Si Si Si Si Si Si Si Si Si Si Si Si Si Si Si Si Si Si Si Si Si Si Si Si Si Si Si Si Si Si Si Si Si Si Si Si Si Si Si Si Si Si Si Si Si Si Si Si Si Si Si Si Si Si Si Si Si Si Si Si Si Si Si Si Si Si Si Si Si Si Si Si Si Si Si Si Si Si Si Si Si Si Si Si Si Si Si Si Si Si Si Si Si Si Si Si Si Si Si Si Si Si Si Si Si Si Si Si Si Si Si Si H", "lowest_form_A": [[5.05, 6.43, 0.22], [0.36, 10.15, 0.28], [4.03, 8.54, 0.52], [3.3, 4.96, 0.94], [0.46, 2.3, 1.01], [1.53, 6.3, 1.74], [2.56, 12.92, 1.99], [0.16, 5.98, 29.47], [1.19, 13.24, 29.72], [2.26, 9.24, 30.45], [4.87, 11.9, 30.52], [4.14, 1.6, 30.94], [2.37, 3.21, 31.18], [3.12, 13.37, 31.24], [10.49, 6.43, 0.22], [5.8, 10.15, 0.28], [9.47, 8.54, 0.52], [8.74, 4.96, 0.94], [5.91, 2.3, 1.01], [6.97, 6.3, 1.74], [8.01, 12.92, 1.99], [5.6, 5.98, 29.47], [6.64, 13.24, 29.72], [7.7, 9.24, 30.45], [10.32, 11.9, 30.52], [9.58, 1.6, 30.94], [7.81, 3.21, 31.18], [8.56, 13.37, 31.24], [0.87, 11.19, 2.31], [4.55, 3.7, 2.41], [2.96, 8.02, 2.61], [1.59, 1.04, 2.75], [4.44, 12.28, 3.32], [0.37, 5.3, 3.49], [1.8, 9.67, 3.83], [3.06, 2.57, 3.85], [4.38, 6.98, 4.29], [0.26, 0.06, 4.41], [3.17, 11.18, 4.98], [1.78, 4.22, 4.98], [0.36, 8.57, 5.36], [4.39, 1.6, 5.53], [1.72, 12.81, 5.94], [3.09, 5.9, 5.96], [0.36, 3.19, 6.56], [4.51, 10.13, 6.56], [1.71, 7.49, 7.0], [3.06, 0.5, 7.1], [4.45, 4.84, 7.56], [0.39, 11.77, 7.6], [3.12, 9.05, 8.11], [1.73, 2.1, 8.15], [0.34, 6.44, 8.61], [4.43, 13.33, 8.71], [1.8, 10.69, 9.15], [3.09, 3.75, 9.15], [0.38, 1.04, 9.76], [4.45, 8.01, 9.77], [1.68, 5.34, 10.18], [3.08, 12.25, 10.35], [4.51, 2.72, 10.73], [0.46, 9.64, 10.74], [3.0, 6.88, 11.3], [1.67, 13.84, 11.42], [0.36, 4.37, 11.87], [4.53, 11.16, 11.88], [3.11, 1.64, 12.24], [1.73, 8.54, 12.4], [4.32, 5.89, 12.96], [0.26, 12.8, 13.11], [1.85, 3.25, 13.31], [3.6, 9.64, 13.41], [5.3, 7.92, 13.64], [4.27, 0.64, 13.99], [3.21, 4.65, 14.71], [0.6, 1.97, 14.78], [1.33, 12.3, 15.21], [3.1, 10.68, 15.45], [2.35, 0.52, 15.51], [0.39, 7.45, 15.94], [5.1, 3.74, 16.01], [1.42, 5.34, 16.25], [2.09, 8.96, 16.66], [4.99, 11.6, 16.74], [3.65, 7.64, 17.76], [2.89, 0.98, 17.72], [4.59, 2.7, 18.04], [0.87, 10.22, 18.16], [2.38, 5.78, 18.41], [3.87, 12.85, 18.48], [1.02, 1.6, 19.06], [5.11, 8.59, 19.27], [3.66, 4.19, 19.59], [2.39, 11.32, 19.59], [1.04, 6.9, 20.08], [5.19, 13.83, 20.15], [2.28, 2.68, 20.73], [3.68, 9.67, 20.74], [5.09, 5.3, 21.12], [1.06, 12.28, 21.28], [3.74, 1.06, 21.69], [2.37, 7.98, 21.72], [5.1, 10.7, 22.32], [0.94, 3.74, 22.32], [3.75, 6.38, 22.75], [2.4, 13.39, 22.84], [1.01, 9.04, 23.31], [5.06, 2.11, 23.35], [2.34, 4.83, 23.86], [3.73, 11.78, 23.9], [5.12, 7.44, 24.37], [1.03, 0.55, 24.46], [3.66, 3.19, 24.9], [2.37, 10.13, 24.9], [5.08, 12.84, 25.5], [1.01, 5.87, 25.52], [3.78, 8.54, 25.93], [2.37, 1.63, 26.09], [0.95, 11.16, 26.48], [5.0, 4.24, 26.49], [2.46, 7.0, 27.05], [3.79, 0.04, 27.17], [5.11, 9.51, 27.61], [0.93, 2.73, 27.63], [2.35, 12.24, 27.97], [3.73, 5.34, 28.14], [1.14, 7.98, 28.71], [5.2, 1.08, 28.85], [3.62, 10.64, 29.05], [1.86, 4.25, 29.15], [6.31, 11.19, 2.31], [9.99, 3.7, 2.41], [8.41, 8.02, 2.61], [7.03, 1.04, 2.75], [9.88, 12.28, 3.32], [5.82, 5.3, 3.49], [7.24, 9.67, 3.83], [8.51, 2.57, 3.85], [9.82, 6.98, 4.29], [5.71, 0.06, 4.41], [8.61, 11.18, 4.98], [7.22, 4.22, 4.98], [5.8, 8.57, 5.36], [9.84, 1.6, 5.53], [7.16, 12.82, 5.94], [8.54, 5.9, 5.96], [5.81, 3.19, 6.56], [9.96, 10.13, 6.56], [7.15, 7.49, 7.0], [8.5, 0.5, 7.1], [9.89, 4.84, 7.56], [5.84, 11.77, 7.6], [8.56, 9.05, 8.11], [7.17, 2.1, 8.15], [5.78, 6.45, 8.62], [9.88, 13.33, 8.71], [7.24, 10.7, 9.14], [8.53, 3.75, 9.15], [5.82, 1.04, 9.76], [9.9, 8.01, 9.77], [7.12, 5.34, 10.18], [8.53, 12.25, 10.35], [9.95, 2.72, 10.73], [5.9, 9.65, 10.72], [8.45, 6.88, 11.29], [7.12, 13.84, 11.42], [5.8, 4.36, 11.86], [9.98, 11.16, 11.88], [8.56, 1.63, 12.23], [7.2, 8.56, 12.36], [9.77, 5.9, 12.96], [5.7, 12.8, 13.11], [7.29, 3.24, 13.3], [9.06, 9.64, 13.41], [10.74, 7.91, 13.73], [9.72, 0.64, 13.98], [8.68, 4.61, 14.69], [6.04, 1.98, 14.78], [6.76, 12.29, 15.2], [8.57, 10.72, 15.43], [7.8, 0.52, 15.51], [6.2, 7.45, 15.7], [10.56, 3.72, 16.02], [6.94, 5.29, 16.24], [7.7, 8.96, 16.68], [10.44, 11.63, 16.74], [9.4, 7.57, 17.49], [8.34, 0.97, 17.73], [10.03, 2.69, 18.05], [6.33, 10.18, 18.11], [7.95, 5.86, 18.35], [9.3, 12.85, 18.48], [6.46, 1.6, 19.06], [10.53, 8.59, 19.24], [9.1, 4.21, 19.57], [7.83, 11.3, 19.57], [6.52, 6.88, 20.04], [10.63, 13.82, 20.15], [7.73, 2.7, 20.72], [9.12, 9.66, 20.73], [10.52, 5.3, 21.14], [6.51, 12.28, 21.26], [9.18, 1.07, 21.68], [7.81, 7.98, 21.71], [10.54, 10.69, 22.3], [6.39, 3.74, 22.31], [9.18, 6.39, 22.76], [7.84, 13.38, 22.84], [6.45, 9.04, 23.31], [10.51, 2.11, 23.35], [7.78, 4.82, 23.87], [9.18, 11.78, 23.9], [10.56, 7.44, 24.37], [6.47, 0.55, 24.46], [9.11, 3.19, 24.9], [7.82, 10.13, 24.9], [10.53, 12.84, 25.5], [6.45, 5.87, 25.53], [9.23, 8.54, 25.93], [7.82, 1.63, 26.1], [6.4, 11.16, 26.48], [10.45, 4.24, 26.48], [7.91, 6.99, 27.05], [9.24, 0.04, 27.17], [10.55, 9.51, 27.62], [6.38, 2.73, 27.63], [7.8, 12.24, 27.97], [9.18, 5.34, 28.14], [6.58, 7.98, 28.71], [10.65, 1.08, 28.85], [9.06, 10.64, 29.05], [7.3, 4.25, 29.15], [4.77, 7.28, 16.58]], "top_of_the_easiest_route_A": [[5.05, 6.43, 0.22], [0.36, 10.15, 0.28], [4.03, 8.54, 0.52], [3.3, 4.96, 0.94], [0.46, 2.3, 1.01], [1.53, 6.3, 1.74], [2.56, 12.92, 1.99], [0.16, 5.98, 29.47], [1.19, 13.24, 29.72], [2.26, 9.24, 30.45], [4.87, 11.9, 30.52], [4.14, 1.6, 30.94], [2.37, 3.21, 31.18], [3.12, 13.37, 31.24], [10.49, 6.43, 0.22], [5.8, 10.15, 0.28], [9.47, 8.54, 0.52], [8.74, 4.96, 0.94], [5.91, 2.3, 1.01], [6.97, 6.3, 1.74], [8.01, 12.92, 1.99], [5.6, 5.98, 29.47], [6.64, 13.24, 29.72], [7.7, 9.24, 30.45], [10.32, 11.9, 30.52], [9.58, 1.6, 30.94], [7.81, 3.21, 31.18], [8.56, 13.37, 31.24], [0.86, 11.2, 2.31], [4.55, 3.7, 2.41], [2.96, 8.03, 2.61], [1.58, 1.04, 2.75], [4.43, 12.28, 3.32], [0.37, 5.31, 3.49], [1.79, 9.67, 3.84], [3.06, 2.58, 3.85], [4.38, 6.99, 4.3], [0.26, 0.06, 4.41], [3.16, 11.19, 4.98], [1.77, 4.23, 4.98], [0.35, 8.58, 5.37], [4.38, 1.6, 5.54], [1.71, 12.82, 5.94], [3.08, 5.9, 5.96], [0.35, 3.2, 6.56], [4.5, 10.14, 6.57], [1.69, 7.5, 7.0], [3.05, 0.5, 7.1], [4.43, 4.85, 7.56], [0.38, 11.78, 7.6], [3.1, 9.06, 8.12], [1.71, 2.11, 8.16], [0.33, 6.46, 8.62], [4.42, 13.34, 8.72], [1.78, 10.7, 9.15], [3.07, 3.76, 9.15], [0.36, 1.05, 9.76], [4.43, 8.02, 9.78], [1.66, 5.35, 10.18], [3.07, 12.26, 10.35], [4.49, 2.73, 10.74], [0.44, 9.65, 10.74], [2.98, 6.9, 11.31], [1.65, 13.85, 11.42], [0.33, 4.38, 11.86], [4.51, 11.16, 11.88], [3.09, 1.65, 12.24], [1.71, 8.56, 12.4], [4.32, 5.93, 12.96], [0.25, 12.8, 13.11], [1.81, 3.25, 13.3], [3.58, 9.65, 13.41], [5.29, 7.94, 13.73], [4.24, 0.63, 13.99], [3.11, 4.73, 14.68], [0.57, 1.99, 14.79], [1.3, 12.28, 15.21], [3.09, 10.68, 15.44], [2.32, 0.52, 15.51], [0.39, 7.48, 15.95], [5.11, 3.85, 16.14], [1.38, 5.36, 16.28], [2.15, 8.93, 16.67], [4.98, 11.59, 16.75], [3.92, 7.59, 17.47], [2.86, 0.94, 17.72], [4.57, 2.64, 18.07], [0.9, 10.19, 18.15], [2.49, 5.87, 18.35], [3.87, 12.84, 18.49], [1.01, 1.6, 19.06], [5.08, 8.58, 19.23], [3.66, 4.21, 19.57], [2.39, 11.31, 19.59], [1.07, 6.9, 20.04], [5.19, 13.82, 20.16], [2.28, 2.7, 20.72], [3.68, 9.66, 20.72], [5.1, 5.31, 21.1], [1.06, 12.28, 21.28], [3.74, 1.07, 21.69], [2.36, 7.98, 21.7], [5.09, 10.69, 22.31], [0.94, 3.75, 22.31], [3.75, 6.39, 22.74], [2.4, 13.39, 22.84], [1.01, 9.04, 23.3], [5.06, 2.11, 23.35], [2.34, 4.83, 23.86], [3.73, 11.78, 23.9], [5.12, 7.44, 24.36], [1.03, 0.55, 24.46], [3.66, 3.19, 24.89], [2.37, 10.13, 24.9], [5.08, 12.84, 25.5], [1.01, 5.87, 25.52], [3.78, 8.54, 25.92], [2.37, 1.64, 26.1], [0.96, 11.16, 26.48], [5.0, 4.24, 26.48], [2.46, 7.0, 27.05], [3.79, 0.04, 27.17], [5.11, 9.51, 27.61], [0.93, 2.73, 27.63], [2.35, 12.24, 27.97], [3.73, 5.34, 28.14], [1.14, 7.98, 28.71], [5.2, 1.08, 28.85], [3.62, 10.64, 29.05], [1.86, 4.25, 29.15], [6.31, 11.2, 2.31], [9.99, 3.7, 2.41], [8.4, 8.03, 2.61], [7.03, 1.04, 2.75], [9.88, 12.28, 3.32], [5.81, 5.31, 3.49], [7.24, 9.67, 3.84], [8.5, 2.58, 3.85], [9.82, 6.99, 4.3], [5.7, 0.06, 4.41], [8.6, 11.19, 4.98], [7.21, 4.23, 4.98], [5.79, 8.58, 5.37], [9.83, 1.6, 5.54], [7.15, 12.82, 5.94], [8.53, 5.9, 5.96], [5.79, 3.2, 6.56], [9.95, 10.14, 6.57], [7.14, 7.5, 7.0], [8.49, 0.5, 7.1], [9.88, 4.85, 7.56], [5.82, 11.78, 7.6], [8.55, 9.06, 8.12], [7.16, 2.11, 8.16], [5.77, 6.45, 8.62], [9.86, 13.34, 8.72], [7.22, 10.7, 9.15], [8.51, 3.76, 9.16], [5.8, 1.05, 9.76], [9.88, 8.02, 9.78], [7.11, 5.35, 10.18], [8.51, 12.26, 10.36], [9.92, 2.73, 10.74], [5.88, 9.65, 10.74], [8.42, 6.9, 11.31], [7.09, 13.85, 11.43], [5.78, 4.38, 11.87], [9.95, 11.16, 11.89], [8.53, 1.64, 12.25], [7.16, 8.56, 12.4], [9.76, 5.92, 12.96], [5.68, 12.8, 13.11], [7.27, 3.27, 13.31], [9.03, 9.64, 13.42], [10.73, 7.92, 13.73], [9.7, 0.65, 13.99], [8.66, 4.65, 14.69], [6.04, 1.96, 14.77], [6.75, 12.29, 15.21], [8.53, 10.69, 15.44], [7.8, 0.49, 15.54], [5.84, 7.5, 15.94], [10.53, 3.73, 16.02], [6.93, 5.42, 16.21], [7.6, 8.94, 16.68], [10.42, 11.59, 16.75], [9.36, 7.59, 17.47], [8.34, 0.97, 17.75], [10.02, 2.69, 18.05], [6.34, 10.19, 18.15], [7.93, 5.87, 18.36], [9.31, 12.84, 18.49], [6.46, 1.59, 19.07], [10.52, 8.58, 19.23], [9.1, 4.21, 19.57], [7.83, 11.31, 19.59], [6.51, 6.9, 20.04], [10.63, 13.82, 20.16], [7.73, 2.71, 20.73], [9.12, 9.66, 20.72], [10.54, 5.31, 21.11], [6.51, 12.28, 21.28], [9.18, 1.07, 21.69], [7.81, 7.98, 21.7], [10.54, 10.69, 22.31], [6.39, 3.75, 22.31], [9.2, 6.39, 22.74], [7.84, 13.39, 22.84], [6.45, 9.04, 23.3], [10.51, 2.11, 23.34], [7.79, 4.83, 23.86], [9.18, 11.78, 23.9], [10.56, 7.44, 24.36], [6.47, 0.55, 24.46], [9.11, 3.19, 24.89], [7.82, 10.13, 24.9], [10.53, 12.84, 25.5], [6.46, 5.87, 25.52], [9.23, 8.54, 25.93], [7.82, 1.64, 26.1], [6.4, 11.16, 26.48], [10.45, 4.24, 26.48], [7.91, 7.0, 27.05], [9.24, 0.04, 27.17], [10.55, 9.51, 27.61], [6.38, 2.73, 27.63], [7.8, 12.24, 27.97], [9.18, 5.34, 28.14], [6.58, 7.98, 28.71], [10.65, 1.08, 28.85], [9.06, 10.64, 29.05], [7.3, 4.25, 29.15], [4.62, 3.14, 14.82]]}, "run_times": ["search for forms and paths on the learned potential PET-MAD (233 atoms): 4,591 s on 16 vCPUs (AMD EPYC).", "r²SCAN relaxations of forms, paths and saddles in the DFT code, 103 runs (233 atoms): 57 to 4,006 s each on 16 vCPUs (AMD EPYC, AMD EPYC 9755, Intel Xeon, Intel Xeon 6975P-C, Intel Xeon Platinum 8488C).", "search for forms and paths on the learned potential PET-MAD, 13 runs (217 to 233 atoms): 3 to 1,587 s each on 8 vCPUs (AMD EPYC, Intel Xeon).", "r²SCAN single point, with a search for lower electronic states, in the DFT code, 15 runs (217 to 233 atoms): 251 to 1,272 s each on 16 vCPUs (AMD EPYC, Intel Xeon).", "r²SCAN single point, with a search for lower electronic states, in the DFT code, in which at least one calculation stopped for want of memory, 5 runs: 345 to 790 s each on 16 vCPUs (AMD EPYC, Intel Xeon).", "r²SCAN single point, with a search for lower electronic states, in the DFT code, 5 runs (233 atoms): 275 to 657 s each on 32 vCPUs (Intel Xeon).", "HSE06 stresses of the perfect crystal, for its lattice, in the DFT code (2 atoms): 7 s on 16 vCPUs (AMD EPYC).", "HSE06 single point, with a search for lower electronic states, in the DFT code, 6 runs (217 to 233 atoms): 42 to 60 s each on one H100.", "r²SCAN electronic permittivity of the perfect crystal (2 atoms): 3 s on 16 vCPUs (AMD EPYC).", "DD-PBE0 stresses of the perfect crystal, for its lattice, in the DFT code (2 atoms): 12 s on 16 vCPUs (AMD EPYC).", "DD-PBE0 single point, with a search for lower electronic states, in the DFT code, 5 runs (233 atoms): 62 to 64 s each on one H100.", "PBEsol stresses of the perfect crystal, for its lattice, in the DFT code (2 atoms): 3 s on 16 vCPUs (AMD EPYC).", "PBEsol single point, with a search for lower electronic states, in the DFT code, 5 runs (233 atoms): 446 to 1,092 s each on 16 vCPUs (Intel Xeon).", "r²SCAN single point, with a search for lower electronic states, in the DFT code (232 atoms): 21 s on one H200.", "HSE06 single point, with a search for lower electronic states, in the DFT code, 3 runs (216 to 232 atoms): 39 to 51 s each on one H200.", "DD-PBE0 single point, with a search for lower electronic states, in the DFT code, 4 runs (216 to 232 atoms): 41 to 56 s each on one H200.", "PBEsol single point, with a search for lower electronic states, in the DFT code, 4 runs (216 to 232 atoms): 12 to 17 s each on one H200.", "r²SCAN band edges of the perfect crystal (2 atoms): 3 s on 16 vCPUs (AMD EPYC).", "HSE06 band edges of the perfect crystal (2 atoms): 5 s on 16 vCPUs (AMD EPYC).", "DD-PBE0 band edges of the perfect crystal (2 atoms): 6 s on 16 vCPUs (AMD EPYC).", "PBEsol band edges of the perfect crystal (2 atoms): 3 s on 16 vCPUs (AMD EPYC).", "r²SCAN relaxations of forms, paths and saddles in the DFT code, 5 runs (217 atoms): 297 to 2,229 s each on 8 vCPUs (AMD EPYC).", "r²SCAN single point, with a search for lower electronic states, in the DFT code (216 atoms): 17 s on one H100."]}